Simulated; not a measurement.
{"material": "R-3c AlF₃(10-14) on P-4m2 InGaAs₂(112) [zincblende (110)]", "family": "junctions of semiconductors and insulators", "design": {"substrate": "InGaAs2", "film": "AlF3", "fit": 1}, "method": "One abrupt interface between two stoichiometric slabs in vacuum, at 0 K, with the film strained to the substrate. Indices are on the axes of each space group's standard setting. Each crystal was relaxed beforehand in r²SCAN+rVV10 in VASP. The learned potential PET-MAD ranked its faces and endings, and with D3 chose the arrangement, and but for magnetic metals and some other magnets set the film's thinning and inner displacements and each slab's far face, which DFT holds as they are. r²SCAN+rVV10 in our DFT code (PAW, 480 eV, dipole correction) relaxed up to 6 Å on each side of the interface, and the same atoms of each slab alone, for up to three pairs of endings. The values are those of the pair with the highest work of separation less the cost of its two cuts, which is the potential's less what the bare slabs gain in DFT. Band edges are those of the unstrained bulk crystals in HSE06, plus any spin–orbit shift from r²SCAN in VASP, lined up by the atoms' potentials in each slab's middle, and followed to the interface along any field there.", "check_against_measurements": {"summary": "The valence offsets were compared with published measurements on 103 pairs, whatever face was measured, and the conduction offsets on 40, many of them derived from measured gaps. They were 0.91 and 0.93 eV off (root mean square). Half of the valence offsets were within 0.38 eV, but 19 missed by over 1 eV, and the worst by 3.9 eV. Sorted afterwards, those with a face that is said to be made neutral by a partly filled plane, or with a warning of a field, did no better than predicting no change, and those with a gap of over 6 eV were about 1.2 eV off. The work and the dipole are unchecked. About a fifth of the library was added after this comparison: most of its magnets, ordered alloys and semimetals, every crystal of over 24 atoms, and those with Pr, Nd or a noble gas.", "properties": {"valence offset": {"bar": "missed, with a mean error in a change of 0.92 eV, against a bar of 0.35 and 1.76 for predicting no change", "least_change_taken_as_resolved": "0.95 eV"}, "conduction offset": {"bar": "missed, with a mean error in a change of 0.70 eV, against a bar of 0.35 and 1.42 for predicting no change", "least_change_taken_as_resolved": "0.95 eV"}}}, "known_limit": "Our DFT code often warns that a k-mesh, which is shifted off Γ, lacks the crystal's symmetry. For 107 bulk crystals with that warning, the HSE06 gaps were within 0.1 eV of VASP's. Its effect on the slabs is untested.", "warnings": ["InGaAs₂ is a small ordered cell, which stands for a crystal whose mixed atoms are usually disordered. Its gap and band edges may differ from a random one's by a few tenths of an eV.", "Nothing tests how far the two crystals would react in time, or whether this interface could be grown. Other faces, endings or oxygen contents can give very different values."], "caution": "Some of these results are doubtful; see the notes after them.", "substrate": {"formula": "InGaAs2", "space_group": "P-4m2", "lattice_lengths_A": [4.129, 4.129, 5.929], "face": "(112)", "cells_in_the_ending": 1, "outer_planes_before_relaxing": "InGaAs₂, InGaAs₂ at 2.2 Å", "on_the_relaxed_bare_face": "each element's outermost atom lies at a depth of 0.0 Å for As, 0.7 Å for In and 0.8 Å for Ga", "hse06_gap_eV": 0.56, "r2scan_rvv10_gap_without_spin_orbit_coupling_eV": 0.33, "spin_orbit_coupling_included": true, "bare_ionisation_energy_eV": 5.05, "bare_electron_affinity_eV": 4.49}, "film": {"formula": "AlF3", "space_group": "R-3c", "lattice_lengths_A": [4.795, 4.795, 12.48], "face": "(10-14)", "cells_in_the_ending": 1, "outer_planes_before_relaxing": "F₂, Al₂F₂ at 1.0 Å, F₂ at 2.0 Å, F₂ at 2.5 Å", "on_the_relaxed_bare_face": "each element's outermost atom lies at a depth of 0.0 Å for F and 1.4 Å for Al", "note": "The lattice lengths are the unstrained crystal's, and the bare levels the strained film's.", "hse06_gap_eV": 10.75, "r2scan_rvv10_gap_without_spin_orbit_coupling_eV": 9.22, "spin_orbit_coupling_included": false, "bare_ionisation_energy_eV": 13.96, "bare_electron_affinity_eV": 3.22}, "fit": "3 cells of AlF₃(10-14) on 2 of InGaAs₂(112), with [3-2-1-1] along [11-1], in 97.2 Å² and 280 atoms; the film is strained by −0.2% and −2.2% in the plane and −0.1% along its normal", "values": {"valence_offset_eV": -7.33, "conduction_offset_eV": 2.86, "work_of_separation_J_per_m2": 0.68, "shortest_distance_across_A": 2.03, "interface_dipole_eV": 1.59, "alignment": "straddling (type I), with the lower conduction edge in InGaAs₂ and the higher valence edge in InGaAs₂"}, "standard_errors": {"valence_offset_eV": 0.05, "conduction_offset_eV": 0.05, "interface_dipole_eV": 0.03}, "definitions": {"valence_offset_eV": "The film's valence edge less the substrate's.", "conduction_offset_eV": "The film's conduction edge less the substrate's.", "work_of_separation_J_per_m2": "The energy to part the interface into two relaxed slabs, with the film still strained.", "shortest_distance_across_A": "The shortest distance between an atom of the substrate and one of the film.", "interface_dipole_eV": "How far joining raises the film's levels against the substrate's, from where a common vacuum level puts them.", "standard_errors": "Rough allowances for tied endings, a field in a slab, charge in r²SCAN's bands or a semimetal's gap on the k-mesh. They aren't statistical, and leave out the method's own error."}, "search": ["the learned potential PET-MAD, with D3's dispersion, relaxed 96 placings of 3 pairs of endings, and has a work of separation of 0.70 J/m² for this one", "InGaAs₂ ends, before relaxing and in one cell of its face, in InGaAs₂, InGaAs₂ at 2.2 Å", "AlF₃ ends, before relaxing and in one cell of its face, in F₂, Al₂F₂ at 1.0 Å, F₂ at 2.0 Å, F₂ at 2.5 Å", "InGaAs₂'s indices are on its ordered cell's axes, and its (112) is the (110) face of its parent zincblende"], "other_endings": ["in the same DFT with AlF₃ ending in F, F at 0.5 Å, Al₂F₂ at 1.5 Å, F₂ at 2.5 Å (the cut goes through a plane of F₂, and leaves it partly filled, with F), which ranks 0.01 J/m² behind: valence offset −7.42 eV, conduction offset +2.77 eV, dipole +1.53 eV and work of separation 0.68 J/m², with a bare ionisation energy of 14.00 eV for AlF₃ and F–Ga nearest across (its joined cell's furthest atom, of F, moved 3.01 Å; less sure, for a rearranged joined cell and a rearranged bare slab)", "in the same DFT with AlF₃ ending in F₂, Al₂F₂ at 1.5 Å, F₂ at 2.5 Å, F₂ at 3.0 Å, which ranks 0.22 J/m² behind: valence offset −7.31 eV, conduction offset +2.88 eV, dipole +1.70 eV and work of separation 0.48 J/m², with a bare ionisation energy of 14.06 eV for AlF₃ and F–Ga nearest across (its joined cell's furthest atom, of F, moved 1.58 Å; less sure, for a rearranged joined cell and a rearranged bare slab)", "another pair of endings ties with the first, in this ranking or in the potential's alone, so its values could have come first"], "bonding": "shortest distance across 2.03 Å (F–Ga, the film's atom first); contacts within 1.17 times their covalent radii and 0.7 Å of both atoms' shortest: F–Ga 2.1 per nm² at 2.03–2.09 Å, F–In 1.0 per nm² at 2.27 Å, Al–As 2.1 per nm² at 2.59–2.61 Å", "structure": {"cell_A": [[0.0, 8.321, 0.0], [-11.678, 0.0, 0.0], [0.0, 0.0, 56.0]], "symbols": "As In Ga As As In Ga As As In Ga As As In Ga As As In Ga As As In Ga As As In Ga As As In Ga As As In Ga As As In Ga As As In Ga As As In Ga As As In Ga As As In Ga As As In Ga As As In Ga As As In Ga As As In Ga As As In Ga As As In Ga As As In Ga As As In Ga As F F Al Al F F F F F F Al Al F F F F F F Al Al F F F F F F Al Al F F F F F F Al Al F F F F F F Al Al F F F F F F Al Al F F F F F F Al Al F F F F F F Al Al F F F F F F Al Al F F F F F F Al Al F F F F F F Al Al F F F F F F Al Al F F F F F F Al Al F F F F F F Al Al F F F F F F Al Al F F F F F F Al Al F F F F F F Al Al F F F F F F Al Al F F F F F F Al Al F F F F F F Al Al F F F F F F Al Al F F F F F F Al Al F F F F F F Al Al F F F F", "substrate_atoms": 88, "positions_from_the_learned_potential_A": [[-1.53, 1.68, 6.66], [-6.25, 3.92, 7.4], [-0.42, 8.0, 7.46], [-1.76, 6.08, 6.82], [-4.37, 7.96, 9.0], [-2.9, 1.8, 8.93], [-2.91, 5.97, 9.01], [-4.36, 3.97, 9.17], [-1.47, 5.92, 11.05], [-5.86, 8.09, 11.17], [-5.86, 3.9, 11.16], [-1.51, 1.92, 11.19], [-4.38, 3.85, 13.14], [-2.92, 6.02, 13.22], [-2.92, 1.86, 13.22], [-4.38, 8.18, 13.31], [-1.46, 1.8, 15.22], [-0.0, 3.97, 15.3], [-5.84, 8.13, 15.3], [-1.46, 6.13, 15.39], [-4.38, 8.08, 17.3], [-2.92, 1.92, 17.38], [-2.92, 6.08, 17.38], [-4.38, 4.09, 17.47], [-1.46, 6.03, 19.38], [-5.84, 8.19, 19.46], [-0.0, 4.03, 19.46], [-1.46, 2.04, 19.55], [-4.38, 3.98, 21.46], [-2.92, 6.15, 21.54], [-2.92, 1.98, 21.54], [-4.38, 8.31, 21.63], [-1.55, 1.94, 23.62], [-5.85, 4.04, 23.6], [-5.83, 8.25, 23.63], [-1.49, 6.27, 23.72], [-4.42, 8.17, 25.64], [-2.94, 1.97, 25.93], [-2.94, 6.18, 25.76], [-4.36, 4.18, 25.73], [-1.72, 5.96, 27.9], [-6.07, 0.01, 27.66], [-6.17, 4.35, 27.36], [-1.22, 1.96, 27.92], [-7.37, 1.68, 6.66], [-0.41, 3.92, 7.4], [-6.26, 8.0, 7.46], [-7.6, 6.08, 6.82], [-10.21, 7.96, 9.0], [-8.74, 1.8, 8.93], [-8.75, 5.97, 9.01], [-10.2, 3.97, 9.17], [-7.31, 5.92, 11.05], [-0.02, 8.09, 11.17], [-0.02, 3.9, 11.16], [-7.34, 1.92, 11.19], [-10.22, 3.85, 13.14], [-8.76, 6.02, 13.22], [-8.76, 1.86, 13.22], [-10.22, 8.18, 13.31], [-7.3, 1.8, 15.22], [-5.84, 3.97, 15.3], [-0.0, 8.13, 15.3], [-7.3, 6.13, 15.39], [-10.22, 8.08, 17.3], [-8.76, 1.92, 17.38], [-8.76, 6.08, 17.38], [-10.22, 4.09, 17.47], [-7.3, 6.03, 19.38], [-0.0, 8.19, 19.46], [-5.84, 4.03, 19.46], [-7.3, 2.04, 19.55], [-10.22, 3.98, 21.46], [-8.76, 6.15, 21.54], [-8.76, 1.98, 21.54], [-10.22, 8.31, 21.63], [-7.34, 1.9, 23.58], [-0.05, 4.08, 23.58], [-0.06, 8.28, 23.58], [-7.26, 6.23, 23.69], [-10.19, 8.16, 25.49], [-8.81, 2.04, 25.77], [-8.7, 6.23, 25.71], [-10.18, 4.24, 25.66], [-7.61, 6.24, 27.9], [-0.2, 7.98, 27.4], [-0.23, 4.09, 27.35], [-7.35, 2.3, 27.9], [-3.51, 5.0, 49.31], [-4.05, 1.23, 49.34], [-4.85, 1.44, 47.91], [-3.01, 4.29, 47.9], [-4.4, 3.17, 47.83], [-1.52, 5.29, 47.84], [-2.04, 3.03, 47.05], [-6.36, 1.93, 47.05], [-3.91, 1.15, 46.43], [-3.58, 5.08, 46.42], [-5.04, 5.49, 45.48], [-6.94, 2.68, 45.48], [-0.6, 4.42, 45.45], [-5.52, 3.77, 45.46], [-6.03, 1.47, 44.52], [-2.59, 3.18, 44.52], [-4.1, 5.16, 43.95], [-3.65, 0.7, 43.96], [-5.11, 1.17, 42.99], [-3.17, 3.95, 42.99], [-4.59, 2.88, 42.99], [-1.75, 5.02, 43.0], [-2.24, 2.76, 41.99], [-6.54, 1.65, 41.99], [-4.18, 0.86, 41.48], [-3.76, 4.74, 41.48], [-5.19, 5.22, 40.49], [-7.14, 2.44, 40.49], [-0.78, 4.15, 40.49], [-5.72, 3.52, 40.51], [-6.22, 1.26, 39.5], [-2.73, 2.92, 39.5], [-4.26, 4.91, 38.99], [-3.84, 0.46, 38.98], [-5.27, 0.94, 38.0], [-3.33, 3.72, 38.0], [-4.75, 2.65, 38.0], [-1.91, 4.79, 38.01], [-2.4, 2.53, 37.01], [-6.7, 1.42, 37.01], [-4.34, 0.63, 36.49], [-3.92, 4.51, 36.49], [-5.35, 4.99, 35.51], [-7.3, 2.22, 35.51], [-0.94, 3.92, 35.51], [-5.88, 3.29, 35.52], [-2.53, 6.58, 34.46], [-2.92, 2.68, 34.59], [-4.4, 4.68, 33.99], [-4.02, 0.23, 34.0], [-5.48, 0.71, 33.07], [-3.46, 3.43, 33.1], [-4.94, 2.42, 33.05], [-2.04, 4.54, 33.04], [-2.52, 2.22, 32.17], [-2.94, 6.68, 31.86], [-4.52, 0.45, 31.58], [-3.97, 4.26, 31.58], [-5.35, 4.63, 30.65], [-3.72, 7.64, 30.54], [-1.19, 3.72, 30.53], [-6.07, 3.02, 30.59], [-4.12, 7.96, 28.9], [-3.44, 2.4, 29.86], [-7.4, 7.78, 49.31], [-7.94, 4.0, 49.34], [-8.74, 4.21, 47.91], [-6.9, 7.07, 47.9], [-8.29, 5.95, 47.83], [-5.42, 8.06, 47.84], [-5.93, 5.8, 47.05], [-10.25, 4.7, 47.05], [-7.8, 3.92, 46.43], [-7.48, 7.86, 46.42], [-8.93, 8.26, 45.48], [-10.83, 5.46, 45.48], [-4.5, 7.19, 45.45], [-9.42, 6.55, 45.46], [-9.92, 4.25, 44.52], [-6.48, 5.95, 44.52], [-8.0, 7.94, 43.95], [-7.55, 3.47, 43.96], [-9.0, 3.95, 42.99], [-7.06, 6.72, 42.99], [-8.48, 5.65, 42.99], [-5.64, 7.8, 43.0], [-6.14, 5.53, 41.99], [-10.43, 4.42, 41.99], [-8.07, 3.63, 41.48], [-7.65, 7.51, 41.48], [-9.08, 7.99, 40.49], [-11.03, 5.22, 40.49], [-4.67, 6.92, 40.49], [-9.62, 6.29, 40.51], [-10.11, 4.03, 39.5], [-6.62, 5.69, 39.5], [-8.15, 7.68, 38.99], [-7.73, 3.24, 38.98], [-9.16, 3.72, 38.0], [-7.22, 6.49, 38.0], [-8.64, 5.42, 38.0], [-5.8, 7.57, 38.01], [-6.3, 5.3, 37.01], [-10.59, 4.19, 37.01], [-8.23, 3.4, 36.49], [-7.81, 7.28, 36.49], [-9.24, 7.76, 35.51], [-11.19, 4.99, 35.51], [-4.83, 6.69, 35.51], [-9.78, 6.07, 35.52], [-6.38, 0.98, 34.57], [-6.78, 5.43, 34.46], [-8.33, 7.43, 33.96], [-7.88, 2.97, 33.96], [-9.29, 3.42, 32.98], [-7.4, 6.24, 32.99], [-8.8, 5.13, 32.94], [-5.98, 7.31, 32.97], [-6.52, 5.05, 31.9], [-6.96, 1.2, 32.16], [-8.44, 3.07, 31.37], [-8.01, 7.02, 31.44], [-9.48, 7.46, 30.55], [-7.39, 1.8, 30.5], [-4.97, 6.37, 30.56], [-9.96, 5.76, 30.6], [-6.42, 0.45, 29.91], [-4.99, 4.53, 28.97], [-11.29, 2.23, 49.31], [-0.16, 6.78, 49.34], [-0.95, 6.98, 47.91], [-10.8, 1.52, 47.9], [-0.51, 0.4, 47.83], [-9.31, 2.52, 47.84], [-9.82, 0.26, 47.05], [-2.46, 7.48, 47.05], [-0.02, 6.69, 46.43], [-11.37, 2.31, 46.42], [-1.15, 2.72, 45.48], [-3.04, 8.23, 45.48], [-8.39, 1.65, 45.45], [-1.63, 1.0, 45.46], [-2.13, 7.02, 44.52], [-10.37, 0.4, 44.52], [-0.21, 2.39, 43.95], [-11.44, 6.25, 43.96], [-1.22, 6.72, 42.99], [-10.95, 1.17, 42.99], [-0.7, 0.1, 42.99], [-9.54, 2.25, 43.0], [-10.03, 8.3, 41.99], [-2.65, 7.19, 41.99], [-0.28, 6.41, 41.48], [-11.54, 1.96, 41.48], [-1.3, 2.44, 40.49], [-3.25, 7.99, 40.49], [-8.56, 1.37, 40.49], [-1.83, 0.75, 40.51], [-2.32, 6.8, 39.5], [-10.51, 0.15, 39.5], [-0.36, 2.13, 38.99], [-11.62, 6.01, 38.98], [-1.38, 6.49, 38.0], [-11.11, 0.94, 38.0], [-0.86, 8.19, 38.0], [-9.7, 2.02, 38.01], [-10.19, 8.08, 37.01], [-2.81, 6.97, 37.01], [-0.44, 6.18, 36.49], [-0.03, 1.73, 36.49], [-1.46, 2.22, 35.51], [-3.41, 7.76, 35.51], [-8.72, 1.15, 35.51], [-1.99, 0.52, 35.52], [-10.26, 3.8, 34.47], [-10.68, 8.24, 34.45], [-0.55, 1.93, 33.96], [-0.11, 5.79, 33.96], [-1.56, 6.26, 33.0], [-11.35, 0.74, 32.96], [-1.07, 7.97, 32.96], [-9.87, 1.74, 32.95], [-10.46, 7.84, 31.95], [-10.77, 3.83, 32.01], [-0.61, 5.95, 31.44], [-0.29, 1.49, 31.37], [-1.89, 2.02, 30.46], [-11.39, 4.68, 30.64], [-8.88, 0.8, 30.38], [-2.19, 0.2, 30.43], [-10.83, 4.1, 29.12], [-10.51, 7.71, 29.2]], "relaxed_positions_A": [[-1.53, 1.68, 6.66], [-6.25, 3.92, 7.4], [-0.42, 8.0, 7.46], [-1.76, 6.08, 6.82], [-4.37, 7.96, 9.0], [-2.9, 1.8, 8.93], [-2.91, 5.97, 9.01], [-4.36, 3.97, 9.17], [-1.47, 5.92, 11.05], [-5.86, 8.09, 11.17], [-5.86, 3.9, 11.16], [-1.51, 1.92, 11.19], [-4.38, 3.85, 13.14], [-2.92, 6.02, 13.22], [-2.92, 1.86, 13.22], [-4.38, 8.18, 13.31], [-1.46, 1.8, 15.22], [0.0, 3.97, 15.3], [-5.84, 8.13, 15.3], [-1.46, 6.13, 15.39], [-4.38, 8.08, 17.3], [-2.92, 1.92, 17.38], [-2.92, 6.08, 17.38], [-4.38, 4.09, 17.47], [-1.46, 6.03, 19.38], [-5.84, 8.19, 19.46], [0.0, 4.03, 19.46], [-1.46, 2.04, 19.55], [-4.38, 3.98, 21.46], [-2.92, 6.15, 21.54], [-2.92, 1.98, 21.54], [-4.38, 8.31, 21.63], [-1.55, 1.93, 23.63], [-5.86, 4.03, 23.59], [-5.82, 8.25, 23.62], [-1.49, 6.26, 23.73], [-4.4, 8.15, 25.64], [-2.95, 1.98, 25.93], [-2.93, 6.17, 25.77], [-4.38, 4.19, 25.73], [-1.73, 5.93, 27.94], [-6.08, 0.02, 27.64], [-6.18, 4.37, 27.35], [-1.2, 1.97, 27.91], [-7.37, 1.68, 6.66], [-0.41, 3.92, 7.4], [-6.26, 8.0, 7.46], [-7.6, 6.08, 6.82], [-10.21, 7.96, 9.0], [-8.74, 1.8, 8.93], [-8.75, 5.97, 9.01], [-10.2, 3.97, 9.17], [-7.31, 5.92, 11.05], [-0.02, 8.09, 11.17], [-0.02, 3.9, 11.16], [-7.34, 1.92, 11.19], [-10.22, 3.85, 13.14], [-8.76, 6.02, 13.22], [-8.76, 1.86, 13.22], [-10.22, 8.18, 13.31], [-7.3, 1.8, 15.22], [-5.84, 3.97, 15.3], [0.0, 8.13, 15.3], [-7.3, 6.13, 15.39], [-10.22, 8.08, 17.3], [-8.76, 1.92, 17.38], [-8.76, 6.08, 17.38], [-10.22, 4.09, 17.47], [-7.3, 6.03, 19.38], [0.0, 8.19, 19.46], [-5.84, 4.03, 19.46], [-7.3, 2.04, 19.55], [-10.22, 3.98, 21.46], [-8.76, 6.15, 21.54], [-8.76, 1.98, 21.54], [-10.22, 8.31, 21.63], [-7.34, 1.89, 23.59], [-0.06, 4.08, 23.56], [-0.05, 8.28, 23.57], [-7.26, 6.24, 23.7], [-10.2, 8.15, 25.5], [-8.85, 2.04, 25.77], [-8.7, 6.24, 25.71], [-10.18, 4.26, 25.65], [-7.64, 6.25, 27.92], [-0.22, 7.96, 27.42], [-0.2, 4.11, 27.34], [-7.36, 2.32, 27.9], [-3.49, 5.0, 49.28], [-4.03, 1.23, 49.31], [-4.83, 1.44, 47.88], [-3.0, 4.29, 47.87], [-4.38, 3.17, 47.8], [-1.51, 5.29, 47.81], [-2.02, 3.03, 47.01], [-6.34, 1.93, 47.02], [-3.9, 1.15, 46.4], [-3.57, 5.08, 46.39], [-5.02, 5.49, 45.45], [-6.92, 2.68, 45.45], [-0.59, 4.42, 45.42], [-5.51, 3.77, 45.43], [-6.01, 1.47, 44.49], [-2.57, 3.18, 44.48], [-4.09, 5.16, 43.92], [-3.64, 0.7, 43.93], [-5.1, 1.17, 42.95], [-3.15, 3.94, 42.95], [-4.58, 2.87, 42.96], [-1.74, 5.02, 42.97], [-2.23, 2.76, 41.96], [-6.52, 1.65, 41.96], [-4.16, 0.86, 41.45], [-3.74, 4.74, 41.44], [-5.18, 5.22, 40.46], [-7.13, 2.44, 40.46], [-0.76, 4.15, 40.46], [-5.71, 3.52, 40.47], [-6.2, 1.25, 39.47], [-2.71, 2.92, 39.47], [-4.24, 4.9, 38.95], [-3.82, 0.46, 38.95], [-5.26, 0.94, 37.97], [-3.31, 3.72, 37.97], [-4.74, 2.65, 37.97], [-1.9, 4.79, 37.98], [-2.39, 2.53, 36.98], [-6.68, 1.42, 36.97], [-4.32, 0.63, 36.46], [-3.9, 4.51, 36.46], [-5.34, 4.99, 35.48], [-7.29, 2.21, 35.47], [-0.92, 3.92, 35.48], [-5.87, 3.29, 35.49], [-2.5, 6.58, 34.45], [-2.91, 2.68, 34.57], [-4.38, 4.67, 33.98], [-4.01, 0.23, 33.99], [-5.47, 0.72, 33.04], [-3.43, 3.43, 33.05], [-4.9, 2.42, 33.05], [-2.03, 4.55, 33.04], [-2.5, 2.22, 32.15], [-2.92, 6.67, 31.85], [-4.48, 0.44, 31.58], [-3.95, 4.26, 31.56], [-5.33, 4.63, 30.61], [-3.7, 7.64, 30.51], [-1.19, 3.72, 30.55], [-6.04, 3.02, 30.59], [-4.09, 7.97, 28.88], [-3.46, 2.37, 29.89], [-7.39, 7.77, 49.28], [-7.93, 4.0, 49.31], [-8.72, 4.21, 47.88], [-6.89, 7.06, 47.87], [-8.28, 5.94, 47.8], [-5.4, 8.06, 47.81], [-5.92, 5.8, 47.01], [-10.23, 4.7, 47.02], [-7.79, 3.92, 46.4], [-7.46, 7.85, 46.39], [-8.92, 8.26, 45.45], [-10.81, 5.45, 45.45], [-4.48, 7.19, 45.42], [-9.4, 6.54, 45.43], [-9.9, 4.25, 44.49], [-6.47, 5.95, 44.48], [-7.98, 7.94, 43.92], [-7.53, 3.47, 43.93], [-8.99, 3.94, 42.95], [-7.05, 6.72, 42.95], [-8.47, 5.65, 42.96], [-5.63, 7.79, 42.97], [-6.12, 5.53, 41.96], [-10.42, 4.42, 41.96], [-8.05, 3.63, 41.45], [-7.63, 7.51, 41.44], [-9.07, 7.99, 40.46], [-11.02, 5.22, 40.46], [-4.66, 6.92, 40.46], [-9.6, 6.29, 40.47], [-10.09, 4.03, 39.47], [-6.6, 5.69, 39.47], [-8.13, 7.68, 38.95], [-7.72, 3.23, 38.95], [-9.15, 3.72, 37.97], [-7.21, 6.49, 37.97], [-8.63, 5.42, 37.97], [-5.79, 7.57, 37.98], [-6.28, 5.3, 36.98], [-10.58, 4.19, 36.97], [-8.21, 3.4, 36.46], [-7.8, 7.28, 36.46], [-9.23, 7.76, 35.48], [-11.18, 4.99, 35.47], [-4.82, 6.69, 35.48], [-9.76, 6.06, 35.49], [-6.35, 0.99, 34.56], [-6.77, 5.42, 34.46], [-8.3, 7.42, 33.95], [-7.87, 2.98, 33.95], [-9.28, 3.41, 32.93], [-7.38, 6.24, 32.96], [-8.77, 5.13, 32.92], [-5.97, 7.32, 32.97], [-6.49, 5.06, 31.9], [-6.94, 1.2, 32.15], [-8.43, 3.07, 31.35], [-8.0, 7.02, 31.45], [-9.45, 7.46, 30.51], [-7.36, 1.8, 30.46], [-4.96, 6.37, 30.56], [-9.97, 5.76, 30.59], [-6.38, 0.44, 29.94], [-4.95, 4.55, 28.95], [-11.28, 2.23, 49.28], [-0.14, 6.77, 49.31], [-0.94, 6.98, 47.88], [-10.78, 1.52, 47.87], [-0.49, 0.4, 47.8], [-9.29, 2.52, 47.81], [-9.81, 0.25, 47.01], [-2.45, 7.48, 47.02], [-0.0, 6.69, 46.4], [-11.35, 2.31, 46.39], [-1.13, 2.72, 45.45], [-3.03, 8.23, 45.45], [-8.37, 1.64, 45.42], [-1.62, 1.0, 45.43], [-2.12, 7.02, 44.49], [-10.36, 0.4, 44.48], [-0.2, 2.39, 43.92], [-11.42, 6.24, 43.93], [-1.2, 6.72, 42.95], [-10.94, 1.17, 42.95], [-0.68, 0.1, 42.96], [-9.52, 2.25, 42.97], [-10.01, 8.3, 41.96], [-2.63, 7.19, 41.96], [-0.27, 6.4, 41.45], [-11.53, 1.96, 41.44], [-1.28, 2.44, 40.46], [-3.23, 7.99, 40.46], [-8.55, 1.37, 40.46], [-1.82, 0.74, 40.47], [-2.31, 6.8, 39.47], [-10.5, 0.14, 39.47], [-0.35, 2.13, 38.95], [-11.61, 6.01, 38.95], [-1.36, 6.49, 37.97], [-11.1, 0.94, 37.97], [-0.84, 8.19, 37.97], [-9.68, 2.02, 37.98], [-10.17, 8.07, 36.98], [-2.79, 6.96, 36.97], [-0.43, 6.18, 36.46], [-0.01, 1.73, 36.46], [-1.44, 2.21, 35.48], [-3.39, 7.76, 35.47], [-8.71, 1.14, 35.48], [-1.98, 0.52, 35.49], [-10.24, 3.8, 34.45], [-10.66, 8.24, 34.44], [-0.52, 1.92, 33.96], [-0.1, 5.79, 33.96], [-1.55, 6.26, 32.96], [-11.33, 0.74, 32.91], [-1.04, 7.96, 32.96], [-9.85, 1.74, 32.95], [-10.42, 7.84, 31.94], [-10.76, 3.85, 31.99], [-0.6, 5.95, 31.43], [-0.27, 1.49, 31.36], [-1.88, 2.01, 30.41], [-11.39, 4.68, 30.6], [-8.84, 0.79, 30.39], [-2.17, 0.2, 30.44], [-10.8, 4.05, 29.12], [-10.52, 7.73, 29.21]], "largest_force_eV_per_A": 0.157}, "notes_on_the_results": {"warnings": ["The joined cell has rearranged, moving an atom of F in AlF₃ by 2.3 Å, and another search could end elsewhere."]}, "run_times": ["structure search with the learned potential PET-MAD and D3 (280 atoms): 2,244 s on 16 vCPUs (AMD EPYC).", "r²SCAN+rVV10 potentials and edges of a bulk crystal in our DFT code, 2 runs (4 to 8 atoms): 6 to 9 s each on 16 vCPUs (AMD EPYC).", "HSE06 band edges of a bulk crystal in our DFT code, 2 runs (4 to 8 atoms): 7 to 10 s each on 16 vCPUs (AMD EPYC, Intel Xeon).", "r²SCAN+rVV10 relaxation of a slab in our DFT code, 7 runs (88 to 280 atoms): 141 to 1,847 s each on 16 vCPUs (AMD EPYC, Intel Xeon).", "r²SCAN+rVV10 single point of a slab in our DFT code, 7 runs (88 to 280 atoms): 83 to 740 s each on 16 vCPUs (AMD EPYC)."]}